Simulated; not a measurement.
{"series": "Fe clusters on bare monoclinic HfO₂(-111)", "what_changes": "the number of atoms", "about": "These values are gathered from the members' own records, and the series may have further members that aren't given here. A pair of members is compared in the methods that have both. The methods disagree on it if two put it in opposite orders, each by more than any stated margin, and it's otherwise too close to tell if one is within that margin. Signs are counted likewise. A percentage is null where the mean size is within the margin. Agreement between methods doesn't show that they're right.", "quantities": [{"quantity": "binding of the last atom, against a lone adatom, in eV", "methods_and_checks": ["Slab DFT in our DFT code, on the lowest flat and heaped clusters that a search with learned potentials and DFT found. Each semilocal method relaxed those, and any hybrid's or VASP's values are single points. A positive binding is a gain. One that breaks or much stretches a bond of the slab counts as reacted, and is used only where no other was found, or where most clusters react. A cluster is heaped if an atom sits on top of others, or stands over 1.2 Å above one and clearly further from the slab, so an upright one counts. Any other is called flat, and can be tilted, puckered or even three-dimensional. Either may be a saddle. This method missed our own marks against measurements. In r²SCAN+rVV10, dimers' binding on metals had a median error of 47% (0.09 eV; always guessing the measured median gives 34%), too strong in 6 of 14, with the right sign in 10 of 11 changes over 0.1 eV. Lone atoms' binding, nearly all on metals, had a median error of 26% (0.53 eV; always guessing the measured median gives 15%), too strong in 21 of 26, with the right sign in 48 of 62 changes over 0.1 eV. Whether the flat cluster of six is the lower gave the observed wetting in 50 of 59 pairs, and wrongly said 'wets' in 9 and 'does not wet' in 0, while guessing that metals alone are wetted gets 50. No nitride, silica or passivated face was among these. The search can miss a form's lowest cluster, and the slab, its mesh or a sheet's cell can be too small. A search of twice the effort from another seed, on 25 random pairs whose surface mostly stays intact, ended over 0.1 eV lower for 8 of 129 structures and as much higher for 1 (by at most 1.2 eV, or 11% of that one's binding against free atoms). It found 6 forms that the first hadn't, and missed 3. With a denser mesh (and a metal one layer thicker) or a wider sheet, the binding per atom of 12 clusters of four against free atoms moved by at most 0.09 eV (2%). Heaped less flat moved by at most 0.11 eV (10% of its mean size), but for one case whose new search missed the lowest heap, by 2.0 eV."], "members": [{"member": "2 atoms", "note": "Its own record lists doubts.", "r²SCAN+rVV10": 1.04, "PBEsol": 1.82, "rev-vdW-DF2": 1.66, "HSE06+D3(BJ)": 0.38}, {"member": "3 atoms", "note": "Its own record lists doubts.", "r²SCAN+rVV10": 1.39, "PBEsol": 2.08, "rev-vdW-DF2": 1.88}, {"member": "4 atoms", "note": "Its own record lists doubts.", "r²SCAN+rVV10": 1.4, "PBEsol": 2.22, "rev-vdW-DF2": 2.03}, {"member": "5 atoms", "note": "Its flat form's atoms differ in height by 1.0 Å, so that form isn't a level layer. Its own record lists doubts.", "r²SCAN+rVV10": 1.75, "PBEsol": 2.36, "rev-vdW-DF2": 2.15}, {"member": "6 atoms", "note": "Its flat form's atoms differ in height by 1.2 Å, so that form isn't a level layer. Its own record lists doubts.", "r²SCAN+rVV10": 1.56, "PBEsol": 1.96, "rev-vdW-DF2": 1.68}], "agreement": {"margin": 0.05, "all methods": {"on_each_member's_sign": {"agree": 5, "disagree": 0}, "on_each_pair's_order": {"agree": 6, "disagree": 2, "too_close_to_tell": 2}}, "PBEsol against r²SCAN+rVV10": {"on_each_member's_sign": {"agree": 5, "disagree": 0}, "on_each_pair's_order": {"agree": 7, "disagree": 2, "too_close_to_tell": 1}, "mean_difference": 0.66, "mean_absolute_difference_as_percent_of_the_mean_size": 46.2, "mean_absolute_difference_in_changes_between_members_as_percent_of_their_mean_size": 63.5}, "rev-vdW-DF2 against r²SCAN+rVV10": {"on_each_member's_sign": {"agree": 5, "disagree": 0}, "on_each_pair's_order": {"agree": 6, "disagree": 2, "too_close_to_tell": 2}, "mean_difference": 0.452, "mean_absolute_difference_as_percent_of_the_mean_size": 31.7, "mean_absolute_difference_in_changes_between_members_as_percent_of_their_mean_size": 78.0}}}, {"quantity": "energy per atom over the bulk metal, in eV", "methods_and_checks": ["Slab DFT in our DFT code, on the lowest flat and heaped clusters that a search with learned potentials and DFT found. Each semilocal method relaxed those, and any hybrid's or VASP's values are single points. A positive binding is a gain. One that breaks or much stretches a bond of the slab counts as reacted, and is used only where no other was found, or where most clusters react. A cluster is heaped if an atom sits on top of others, or stands over 1.2 Å above one and clearly further from the slab, so an upright one counts. Any other is called flat, and can be tilted, puckered or even three-dimensional. Either may be a saddle. This method missed our own marks against measurements. In r²SCAN+rVV10, dimers' binding on metals had a median error of 47% (0.09 eV; always guessing the measured median gives 34%), too strong in 6 of 14, with the right sign in 10 of 11 changes over 0.1 eV. Lone atoms' binding, nearly all on metals, had a median error of 26% (0.53 eV; always guessing the measured median gives 15%), too strong in 21 of 26, with the right sign in 48 of 62 changes over 0.1 eV. Whether the flat cluster of six is the lower gave the observed wetting in 50 of 59 pairs, and wrongly said 'wets' in 9 and 'does not wet' in 0, while guessing that metals alone are wetted gets 50. No nitride, silica or passivated face was among these. The search can miss a form's lowest cluster, and the slab, its mesh or a sheet's cell can be too small. A search of twice the effort from another seed, on 25 random pairs whose surface mostly stays intact, ended over 0.1 eV lower for 8 of 129 structures and as much higher for 1 (by at most 1.2 eV, or 11% of that one's binding against free atoms). It found 6 forms that the first hadn't, and missed 3. With a denser mesh (and a metal one layer thicker) or a wider sheet, the binding per atom of 12 clusters of four against free atoms moved by at most 0.09 eV (2%). Heaped less flat moved by at most 0.11 eV (10% of its mean size), but for one case whose new search missed the lowest heap, by 2.0 eV."], "members": [{"member": "2 atoms", "note": "Its own record lists doubts.", "r²SCAN+rVV10": 2.31, "PBEsol": 2.64, "rev-vdW-DF2": 2.44}, {"member": "3 atoms", "note": "Its own record lists doubts.", "r²SCAN+rVV10": 2.02, "PBEsol": 2.25, "rev-vdW-DF2": 2.09}, {"member": "4 atoms", "note": "Its own record lists doubts.", "r²SCAN+rVV10": 1.87, "PBEsol": 2.02, "rev-vdW-DF2": 1.88}, {"member": "5 atoms", "note": "Its flat form's atoms differ in height by 1.0 Å, so that form isn't a level layer. Its own record lists doubts.", "r²SCAN+rVV10": 1.71, "PBEsol": 1.85, "rev-vdW-DF2": 1.72}, {"member": "6 atoms", "note": "Its flat form's atoms differ in height by 1.2 Å, so that form isn't a level layer. Its own record lists doubts.", "r²SCAN+rVV10": 1.64, "PBEsol": 1.81, "rev-vdW-DF2": 1.7}], "agreement": {"margin": 0.04, "all methods": {"on_each_member's_sign": {"agree": 5, "disagree": 0}, "on_each_pair's_order": {"agree": 9, "disagree": 0, "too_close_to_tell": 1}}, "PBEsol against r²SCAN+rVV10": {"on_each_member's_sign": {"agree": 5, "disagree": 0}, "on_each_pair's_order": {"agree": 9, "disagree": 0, "too_close_to_tell": 1}, "mean_difference": 0.204, "mean_absolute_difference_as_percent_of_the_mean_size": 10.7, "mean_absolute_difference_in_changes_between_members_as_percent_of_their_mean_size": 27.9}, "rev-vdW-DF2 against r²SCAN+rVV10": {"on_each_member's_sign": {"agree": 5, "disagree": 0}, "on_each_pair's_order": {"agree": 9, "disagree": 0, "too_close_to_tell": 1}, "mean_difference": 0.056, "mean_absolute_difference_as_percent_of_the_mean_size": 2.9, "mean_absolute_difference_in_changes_between_members_as_percent_of_their_mean_size": 18.2}}}, {"quantity": "heaped less flat, for the whole cluster (positive if flat is lower), in eV", "methods_and_checks": ["Slab DFT in our DFT code, on the lowest flat and heaped clusters that a search with learned potentials and DFT found. Each semilocal method relaxed those, and any hybrid's or VASP's values are single points. A positive binding is a gain. One that breaks or much stretches a bond of the slab counts as reacted, and is used only where no other was found, or where most clusters react. A cluster is heaped if an atom sits on top of others, or stands over 1.2 Å above one and clearly further from the slab, so an upright one counts. Any other is called flat, and can be tilted, puckered or even three-dimensional. Either may be a saddle. This method missed our own marks against measurements. In r²SCAN+rVV10, dimers' binding on metals had a median error of 47% (0.09 eV; always guessing the measured median gives 34%), too strong in 6 of 14, with the right sign in 10 of 11 changes over 0.1 eV. Lone atoms' binding, nearly all on metals, had a median error of 26% (0.53 eV; always guessing the measured median gives 15%), too strong in 21 of 26, with the right sign in 48 of 62 changes over 0.1 eV. Whether the flat cluster of six is the lower gave the observed wetting in 50 of 59 pairs, and wrongly said 'wets' in 9 and 'does not wet' in 0, while guessing that metals alone are wetted gets 50. No nitride, silica or passivated face was among these. The search can miss a form's lowest cluster, and the slab, its mesh or a sheet's cell can be too small. A search of twice the effort from another seed, on 25 random pairs whose surface mostly stays intact, ended over 0.1 eV lower for 8 of 129 structures and as much higher for 1 (by at most 1.2 eV, or 11% of that one's binding against free atoms). It found 6 forms that the first hadn't, and missed 3. With a denser mesh (and a metal one layer thicker) or a wider sheet, the binding per atom of 12 clusters of four against free atoms moved by at most 0.09 eV (2%). Heaped less flat moved by at most 0.11 eV (10% of its mean size), but for one case whose new search missed the lowest heap, by 2.0 eV."], "members": [{"member": "3 atoms", "note": "Its own record lists doubts.", "r²SCAN+rVV10": 0.96, "PBEsol": 0.59, "rev-vdW-DF2": 0.47}, {"member": "4 atoms", "note": "Its own record lists doubts.", "r²SCAN+rVV10": 0.01, "PBEsol": 0.07, "rev-vdW-DF2": -0.05, "HSE06+D3(BJ)": 0.23}, {"member": "5 atoms", "note": "Its flat form's atoms differ in height by 1.0 Å, so that form isn't a level layer. Its own record lists doubts.", "r²SCAN+rVV10": -0.28, "PBEsol": -0.6, "rev-vdW-DF2": -0.6}, {"member": "6 atoms", "note": "Its flat form's atoms differ in height by 1.2 Å, so that form isn't a level layer. Its own record lists doubts.", "r²SCAN+rVV10": -0.42, "PBEsol": -0.85, "rev-vdW-DF2": -0.63, "HSE06+D3(BJ)": -0.19}], "agreement": {"margin": 0.05, "all methods": {"on_each_member's_sign": {"agree": 3, "disagree": 0, "too_close_to_tell": 1}, "on_each_pair's_order": {"agree": 5, "disagree": 0, "too_close_to_tell": 1}}, "PBEsol against r²SCAN+rVV10": {"on_each_member's_sign": {"agree": 3, "disagree": 0, "too_close_to_tell": 1}, "on_each_pair's_order": {"agree": 6, "disagree": 0}, "mean_difference": -0.265, "mean_absolute_difference_as_percent_of_the_mean_size": 70.7, "mean_absolute_difference_in_changes_between_members_as_percent_of_their_mean_size": 34.3}, "rev-vdW-DF2 against r²SCAN+rVV10": {"on_each_member's_sign": {"agree": 3, "disagree": 0, "too_close_to_tell": 1}, "on_each_pair's_order": {"agree": 5, "disagree": 0, "too_close_to_tell": 1}, "mean_difference": -0.27, "mean_absolute_difference_as_percent_of_the_mean_size": 64.7, "mean_absolute_difference_in_changes_between_members_as_percent_of_their_mean_size": 31.6}, "HSE06+D3(BJ) against r²SCAN+rVV10": {"on_each_member's_sign": {"agree": 1, "disagree": 0, "too_close_to_tell": 1}, "on_each_pair's_order": {"agree": 1, "disagree": 0}, "mean_difference": 0.225, "mean_absolute_difference_as_percent_of_the_mean_size": 104.7, "mean_absolute_difference_in_changes_between_members_as_percent_of_their_mean_size": 2.3}}}]}